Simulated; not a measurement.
{"property": "structure and energy of a dislocation's core", "host": "ZnTe", "host_structure": "zinc-blende", "dislocation": "Frank partial of vacancy type", "burgers_vector": "1/3⟨111⟩, 3.53 Å long", "line": "⟨110⟩", "fault_plane": "{111}", "form": "Zn core: a bonding that the learned potential proposed, split or spread over 14 Å; Te core: a bonding that the learned potential proposed, split or spread over 10 Å", "series": "The Frank partial of vacancy type by host and by form, and the dislocations of ZnTe.", "cell": "A periodic cell of 308 atoms, 8.6 Å long along the line, has two straight dislocations of opposite sign, joined by a ribbon of intrinsic stacking fault. Each lies 20 Å from the nearest other, and the cell was strained to cancel its mean stress, except along the line. The two cores are chemically unlike, and can carry opposite charges, which shifts each one's electrostatic potential.", "method": "Plane-wave PAW DFT, at 0 K, with no vibrations or spin–orbit coupling. Every run has a cutoff of 330 eV (the middle of its fade, and below the program's default for many elements), with the DFT code's larger frozen core for Te, and Gaussian smearing of 0.01 eV. r²SCAN relaxed the structures, at its own lattice. The values in HSE06 and a dielectric-dependent r²SCAN hybrid (12.7% exact exchange, which is 1/ε∞ in r²SCAN) are single points on those. Each supercell's energy follows the DFT code's search for lower electronic states, magnetic ones included. Forces are under 0.005 eV/Å on a 1×1×2 k-mesh that is shifted by a quarter step. The final energies and bands are on Γ-centred meshes, of 1×1×6 in r²SCAN, and 1×1×4 in HSE06 and the dielectric-dependent r²SCAN hybrid.", "search": "Classical potentials, fitted to other crystals of this sort or to this one, relaxed 7346 starts from elasticity, some after heating. DFT relaxed 3 of their low or well-known forms. The learned potential PET-MAD then relaxed 640 random leaps from the lowest, and DFT relaxed 5 of its other forms. Only neutral, stoichiometric cells of this period were tried.", "definition": "Energies are for each Å of one dislocation, as the mean of the two. The excess is over the same atoms in the perfect crystal, and depends on this cell. The core's energy is that less the array's anisotropic elastic energy and the fault's, such that a lone dipole of width d along x has 2 E_core + 2 K ln(d/b) + γd. So it depends on the choice of b as the core's radius. The excess volume is the cell's over the crystal's for the same atoms, at the crystal's length along the line. Forms are compared by the core's energy, with r²SCAN's elastic and fault energies in every method.", "known_errors": "This kind of calculation missed its check against measurements. Only 4 of 11 HSE06 level depths were within a factor of 1.5 (median error 61%), and those of partials in CdTe, ZnSe and GaN, which charge each other in these cells, were 680–850% too deep. r²SCAN matched 9 of 11 imaged forms, no better than guessing, missing AlN's edge and GaN's mixed core. Two spacings in CdTe were 1% and 11% too wide. Energies and bond lengths are unchecked. For the lowest forms of 12 partials and Lomer dislocations, a cell with 1.8 times the atoms changed the core's energy by 0.005 eV/Å (2%) on average, and the array's HSE06 gap by 0.05 eV (5%). Split and metallic cores can change several times as much. In 19 random cases, twice as many leaps from another seed found a lower form twice, by up to 0.015 eV/Å (4%), and once missed the first search's, by 0.07 eV/Å (12%). In 58 tests of r²SCAN, PBEsol and RPBE on small cells, these settings gave forces within 0.5% of those at 600 eV with the default cores.", "doubts": ["Some of these results are doubtful; see the notes after them."], "excess_energy_eV_per_ang": {"r²SCAN": 0.721, "HSE06": 0.712, "dielectric-dependent r²SCAN hybrid": 0.744}, "in_r²SCAN": {"core_energy_eV_per_ang": 0.581, "elastic_energy_eV_per_ang": 0.123, "prefactor_K_eV_per_ang": 0.228, "fault_energy_mJ_per_m2": 22, "excess_volume_ang3_per_ang": 4.1, "crystal": {"lattice_ang": {"a": 6.115}, "stiffness_GPa": {"C11": 72, "C12": 39, "C44": 34}}}, "forms": {"energy_over_r²SCAN's_lowest_form_eV_per_ang": {"Zn core: a bonding that the learned potential proposed, split or spread over 14 Å; Te core: a bonding that the learned potential proposed, split or spread over 10 Å": {"r²SCAN": 0.0, "HSE06": 0.0, "dielectric-dependent r²SCAN hybrid": 0.0}, "another bonding, which relaxed from the start '5/7 ring, with every atom fourfold' (rings as seen along the line)": {"r²SCAN": 0.073, "HSE06": 0.072, "dielectric-dependent r²SCAN hybrid": 0.075}}, "agreement": "No method puts another form more than 0.005 eV/Å below r²SCAN's lowest.", "caution": "Some of these results are doubtful; see the notes after them.", "notes_on_the_results": {"caution": ["The forms' two cores ended from 24 to 27 Å apart along x. The elastic term makes up for that only roughly: one 60° core of Si differed by 0.06 eV/Å (18%) between 17 and 21 Å."]}}, "Kohn_Sham_levels": {"about": "In eV above the perfect crystal's valence edge, as the potential at the atoms farthest from the cores places it, and at the mesh's k-points. They include the shifts from the array's strain and its fault. Where has_gap is false, bands overlap or are partly filled. bands has up to four filled and four empty ones that reach into the gap (in a magnetic cell each is one spin's), each as its lowest and highest level, its filling, and at its end nearest mid-gap its shares within 2.3 bonds of the Zn core and the Te core (where an even spread gives 0.11).", "r²SCAN": {"crystal's_gap": 1.8, "highest_filled_level": 0.78, "lowest_empty_level": 1.21, "has_gap": true}, "HSE06": {"crystal's_gap": 2.24, "highest_filled_level": 0.86, "lowest_empty_level": 1.66, "has_gap": true, "bands": [[0.17, 0.24, 1.0, 0.02, 0.3], [0.27, 0.31, 1.0, 0.03, 0.15], [0.35, 0.43, 1.0, 0.02, 0.16], [0.57, 0.86, 1.0, 0.04, 0.31], [1.66, 2.35, 0.0, 0.78, 0.0], [1.96, 2.43, 0.0, 0.56, 0.02], [2.06, 2.45, 0.0, 0.64, 0.02], [2.18, 2.5, 0.0, 0.67, 0.01]]}, "dielectric-dependent r²SCAN hybrid": {"crystal's_gap": 2.5, "highest_filled_level": 0.86, "lowest_empty_level": 1.81, "has_gap": true}}, "notes_on_the_results": {"doubts": ["A core is split or spread over 14 Å, so its parts lie nearer to the other dislocation than its middle does, and its energy depends on this cell more than a compact one's."]}, "run_times": ["r²SCAN relaxations of a clean dipole's atoms and cell, in the DFT code, 6 runs (308 to 312 atoms): 65 to 92 s each on one H200.", "r²SCAN single point of a clean dipole, with a search for lower electronic states, in the DFT code (308 atoms): 37 s on one H200.", "HSE06 single point of a clean dipole, with a search for lower electronic states, in the DFT code (308 atoms): 55 s on one H200.", "dielectric-dependent r²SCAN hybrid single point of a clean dipole, with a search for lower electronic states, in the DFT code (308 atoms): 85 s on one H200.", "r²SCAN relaxations of the stacking fault alone, in the DFT code (12 atoms): 106 s on 8 vCPUs (AMD EPYC).", "a search for other forms of the cores, with the learned potential PET-MAD, 4 runs (308 to 312 atoms): 356 to 496 s each on 16 vCPUs (AMD EPYC, Intel Xeon).", "r²SCAN single point of the perfect supercell, with a search for lower electronic states, in the DFT code (336 atoms): 29 s on one H200.", "HSE06 single point of the perfect supercell, with a search for lower electronic states, in the DFT code (336 atoms): 49 s on one H200.", "dielectric-dependent r²SCAN hybrid single point of the perfect supercell, with a search for lower electronic states, in the DFT code (336 atoms): 66 s on one H200.", "r²SCAN relaxations of a clean dipole's atoms and cell, in the DFT code (308 atoms): 95 s on one H100."]}